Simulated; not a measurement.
{"material": "R-3m KErS₂(0001) on Fm-3m HfO₂(111)", "family": "junctions of semiconductors and insulators", "design": {"substrate": "HfO2 Fm-3m", "film": "KErS2", "fit": 1}, "method": "One abrupt interface between two stoichiometric slabs in vacuum, at 0 K, with the film strained to the substrate. Indices are on the axes of each space group's standard setting. Each crystal was relaxed beforehand in r²SCAN+rVV10 in VASP. The learned potential PET-MAD ranked its faces and endings, and with D3 chose the arrangement, and but for magnetic metals and some other magnets set the film's thinning and inner displacements and each slab's far face, which DFT holds as they are. r²SCAN+rVV10 in our DFT code (PAW, 480 eV, dipole correction) relaxed up to 6 Å on each side of the interface, and the same atoms of each slab alone, for up to three pairs of endings. The values are those of the pair with the highest work of separation less the cost of its two cuts, which is the potential's less what the bare slabs gain in DFT. Band edges are those of the unstrained bulk crystals in HSE06, plus any spin–orbit shift from r²SCAN in VASP, lined up by the atoms' potentials in each slab's middle, and followed to the interface along any field there.", "check_against_measurements": {"summary": "The valence offsets were compared with published measurements on 103 pairs, whatever face was measured, and the conduction offsets on 40, many of them derived from measured gaps. They were 0.91 and 0.93 eV off (root mean square). Half of the valence offsets were within 0.38 eV, but 19 missed by over 1 eV, and the worst by 3.9 eV. Sorted afterwards, those with a face that is said to be made neutral by a partly filled plane, or with a warning of a field, did no better than predicting no change, and those with a gap of over 6 eV were about 1.2 eV off. The work and the dipole are unchecked. About a fifth of the library was added after this comparison: most of its magnets, ordered alloys and semimetals, every crystal of over 24 atoms, and those with Pr, Nd or a noble gas.", "properties": {"valence offset": {"bar": "missed, with a mean error in a change of 0.92 eV, against a bar of 0.35 and 1.76 for predicting no change", "least_change_taken_as_resolved": "0.95 eV"}, "conduction offset": {"bar": "missed, with a mean error in a change of 0.70 eV, against a bar of 0.35 and 1.42 for predicting no change", "least_change_taken_as_resolved": "0.95 eV"}}}, "known_limit": "Where our DFT code holds a lanthanide's 4f shell in the core, it uses pslibrary's PAW files with an added f projector. That projector was set by agreement with VASP, so a repeat in VASP isn't wholly independent. Our DFT code often warns that a k-mesh, which is shifted off Γ, lacks the crystal's symmetry. For 107 bulk crystals with that warning, the HSE06 gaps were within 0.1 eV of VASP's. Its effect on the slabs is untested.", "warnings": ["The 4f electrons of Er are held in the core, as for a trivalent atom, by pslibrary's PAW files with an added f projector that was set by agreement with VASP.", "Nothing tests how far the two crystals would react in time, or whether this interface could be grown. Other faces, endings or oxygen contents can give very different values."], "caution": "Some of these results are doubtful; see the notes after them.", "substrate": {"formula": "HfO2", "space_group": "Fm-3m", "lattice_lengths_A": [5.038, 5.038, 5.038], "face": "(111)", "cells_in_the_ending": 1, "outer_planes_before_relaxing": "O, Hf at 0.7 Å, O at 1.5 Å, O at 2.9 Å", "on_the_relaxed_bare_face": "each element's outermost atom lies at a depth of 0.0 Å for O and 0.8 Å for Hf", "hse06_gap_eV": 5.43, "r2scan_rvv10_gap_without_spin_orbit_coupling_eV": 4.29, "spin_orbit_coupling_included": true, "bare_ionisation_energy_eV": 7.87, "bare_electron_affinity_eV": 2.44}, "film": {"formula": "KErS2", "space_group": "R-3m", "lattice_lengths_A": [3.98, 3.98, 21.797], "face": "(0001)", "cells_in_the_ending": 2, "outer_planes_before_relaxing": "K, S₂ at 2.2 Å", "on_the_relaxed_bare_face": "each element's outermost atom lies at a depth of 0.0 Å for K, 1.8 Å for S and 3.2 Å for Er", "note": "The lattice lengths are the unstrained crystal's, and the bare levels the strained film's.", "hse06_gap_eV": 3.2, "r2scan_rvv10_gap_without_spin_orbit_coupling_eV": 2.67, "spin_orbit_coupling_included": true, "bare_ionisation_energy_eV": 2.63, "bare_electron_affinity_eV": -0.57}, "fit": "6 cells of KErS₂(0001) on 8 of HfO₂(111), with [1-100] along [10-1], in 87.9 Å² and 240 atoms; the film is strained by +3.4% and +3.4% in the plane and −2.4% along its normal", "values": {"valence_offset_eV": 4.75, "conduction_offset_eV": 2.52, "work_of_separation_J_per_m2": 0.2, "shortest_distance_across_A": 2.81, "interface_dipole_eV": -0.48, "alignment": "staggered (type II), with the lower conduction edge in HfO₂ and the higher valence edge in KErS₂"}, "standard_errors": {"valence_offset_eV": 0.2, "conduction_offset_eV": 0.2, "interface_dipole_eV": 0.2}, "definitions": {"valence_offset_eV": "The film's valence edge less the substrate's.", "conduction_offset_eV": "The film's conduction edge less the substrate's.", "work_of_separation_J_per_m2": "The energy to part the interface into two relaxed slabs, with the film still strained.", "shortest_distance_across_A": "The shortest distance between an atom of the substrate and one of the film.", "interface_dipole_eV": "How far joining raises the film's levels against the substrate's, from where a common vacuum level puts them.", "standard_errors": "Rough allowances for tied endings, a field in a slab, charge in r²SCAN's bands or a semimetal's gap on the k-mesh. They aren't statistical, and leave out the method's own error."}, "search": ["the learned potential PET-MAD, with D3's dispersion, relaxed 32 placings, and has a work of separation of 0.57 J/m² for this one", "HfO₂ ends, before relaxing and in one cell of its face, in O, Hf at 0.7 Å, O at 1.5 Å, O at 2.9 Å", "KErS₂(0001) is made neutral by a partly filled outer plane, and ends, before relaxing and in 2 cells of its face, in K, S₂ at 2.2 Å", "the potential has no spin, and was given Y in place of Er"], "other_endings": [], "bonding": "shortest distance across 2.81 Å (K–O, the film's atom first); contacts within 1.17 times their covalent radii and 0.7 Å of both atoms' shortest: K–O 1.1 per nm² at 2.81 Å, K–Hf 1.1 per nm² at 3.61 Å", "structure": {"cell_A": [[7.125, 0.0, 0.0], [0.0, 12.34, 0.0], [0.0, 0.0, 56.0]], "symbols": "O Hf O O Hf O O Hf O O Hf O O Hf O O Hf O O Hf O O Hf O O Hf O O Hf O O Hf O O Hf O O Hf O O Hf O O Hf O O Hf O O Hf O O Hf O O Hf O O Hf O O Hf O O Hf O O Hf O O Hf O O Hf O O Hf O O Hf O O Hf O O Hf O O Hf O O Hf O O Hf O O Hf O O Hf O O Hf O O Hf O O Hf O O Hf O O Hf O O Hf O O Hf O O Hf O O Hf O O Hf O O Hf O O Hf O O Hf O O Hf O O Hf O O Hf O O Hf O O Hf O O Hf O O Hf O O Hf O O Hf O K S S Er Er S S K K S S Er Er S S K K S S Er Er S S K K S S Er Er S S K K S S Er Er S S K K S S Er Er S S K K S S Er Er S S K K S S Er Er S S K K S S Er Er S S K", "substrate_atoms": 168, "positions_from_the_learned_potential_A": [[0.0, 2.06, 6.75], [7.12, 12.33, 7.54], [1.78, 1.03, 8.28], [0.0, 12.34, 9.68], [1.78, 1.03, 10.42], [7.12, 2.06, 11.15], [1.78, 1.03, 12.62], [0.0, 2.06, 13.34], [0.0, 0.0, 14.07], [0.0, 2.06, 15.52], [0.0, 0.0, 16.25], [1.78, 1.03, 16.98], [0.0, 0.0, 18.43], [1.78, 1.03, 19.16], [0.0, 2.06, 19.89], [1.77, 1.04, 21.37], [0.0, 2.06, 22.05], [0.01, 12.31, 22.83], [7.12, 2.07, 24.18], [7.12, 0.06, 24.93], [1.7, 1.09, 25.84], [3.56, 2.06, 6.75], [3.56, 12.33, 7.54], [5.34, 1.03, 8.28], [3.56, 12.34, 9.68], [5.34, 1.03, 10.42], [3.56, 2.06, 11.15], [5.34, 1.03, 12.62], [3.56, 2.06, 13.34], [3.56, 0.0, 14.07], [3.56, 2.06, 15.52], [3.56, 0.0, 16.25], [5.34, 1.03, 16.98], [3.56, 0.0, 18.43], [5.34, 1.03, 19.16], [3.56, 2.06, 19.89], [5.35, 1.03, 21.39], [3.56, 2.06, 22.07], [3.55, 12.32, 22.82], [3.58, 1.99, 24.29], [3.56, 12.32, 24.93], [5.45, 1.08, 25.86], [1.78, 5.14, 6.75], [1.78, 3.08, 7.54], [3.56, 4.11, 8.28], [1.78, 3.08, 9.68], [3.56, 4.11, 10.42], [1.78, 5.14, 11.15], [3.56, 4.11, 12.62], [1.78, 5.14, 13.34], [1.78, 3.09, 14.07], [1.78, 5.14, 15.52], [1.78, 3.09, 16.25], [3.56, 4.11, 16.98], [1.78, 3.09, 18.43], [3.56, 4.11, 19.16], [1.78, 5.14, 19.89], [3.56, 4.11, 21.34], [1.79, 5.13, 22.06], [1.82, 3.1, 22.86], [1.74, 5.17, 24.26], [1.78, 3.08, 24.96], [3.55, 4.12, 25.74], [0.0, 8.23, 6.75], [7.12, 6.16, 7.54], [1.78, 7.2, 8.28], [0.0, 6.17, 9.68], [1.78, 7.2, 10.42], [7.12, 8.23, 11.15], [1.78, 7.2, 12.62], [0.0, 8.23, 13.34], [0.0, 6.17, 14.07], [0.0, 8.23, 15.52], [0.0, 6.17, 16.25], [1.78, 7.2, 16.98], [0.0, 6.17, 18.43], [1.78, 7.2, 19.16], [0.0, 8.23, 19.89], [1.8, 7.21, 21.39], [7.12, 8.24, 22.05], [7.11, 6.17, 22.78], [0.01, 8.21, 24.22], [0.0, 6.21, 24.87], [1.76, 7.21, 25.82], [5.35, 5.14, 6.75], [5.34, 3.08, 7.54], [0.0, 4.11, 8.28], [5.34, 3.08, 9.68], [7.12, 4.11, 10.42], [5.34, 5.14, 11.15], [7.12, 4.11, 12.62], [5.34, 5.14, 13.34], [5.34, 3.09, 14.07], [5.34, 5.14, 15.52], [5.34, 3.09, 16.25], [7.12, 4.11, 16.98], [5.34, 3.09, 18.43], [0.0, 4.11, 19.16], [5.34, 5.14, 19.89], [0.01, 4.09, 21.38], [5.34, 5.13, 22.06], [5.3, 3.11, 22.84], [5.38, 5.16, 24.28], [5.35, 3.08, 24.95], [0.01, 4.03, 25.86], [3.56, 8.23, 6.75], [3.56, 6.16, 7.54], [5.34, 7.2, 8.28], [3.56, 6.17, 9.68], [5.34, 7.2, 10.42], [3.56, 8.23, 11.15], [5.34, 7.2, 12.62], [3.56, 8.23, 13.34], [3.56, 6.17, 14.07], [3.56, 8.23, 15.52], [3.56, 6.17, 16.25], [5.34, 7.2, 16.98], [3.56, 6.17, 18.43], [5.34, 7.2, 19.16], [3.56, 8.23, 19.89], [5.33, 7.22, 21.38], [3.56, 8.23, 22.06], [3.57, 6.13, 22.85], [3.55, 8.19, 24.23], [3.55, 6.16, 24.95], [5.37, 7.23, 25.81], [1.78, 11.31, 6.75], [1.78, 9.25, 7.54], [3.56, 10.28, 8.28], [1.78, 9.25, 9.68], [3.56, 10.28, 10.42], [1.78, 11.31, 11.15], [3.56, 10.28, 12.62], [1.78, 11.31, 13.34], [1.78, 9.26, 14.07], [1.78, 11.31, 15.52], [1.78, 9.26, 16.25], [3.56, 10.28, 16.98], [1.78, 9.26, 18.43], [3.56, 10.28, 19.16], [1.78, 11.31, 19.89], [3.57, 10.27, 21.36], [1.78, 11.31, 22.06], [1.78, 9.29, 22.85], [1.8, 11.34, 24.3], [1.8, 9.25, 24.95], [3.58, 10.24, 25.78], [5.35, 11.31, 6.75], [5.34, 9.25, 7.54], [0.0, 10.28, 8.28], [5.34, 9.25, 9.68], [7.12, 10.28, 10.42], [5.34, 11.31, 11.15], [7.12, 10.28, 12.62], [5.34, 11.31, 13.34], [5.34, 9.26, 14.07], [5.34, 11.31, 15.52], [5.34, 9.26, 16.25], [7.12, 10.28, 16.98], [5.34, 9.26, 18.43], [0.0, 10.28, 19.16], [5.34, 11.31, 19.89], [7.12, 10.28, 21.36], [5.34, 11.31, 22.06], [5.35, 9.28, 22.86], [5.33, 11.36, 24.28], [5.33, 9.24, 24.96], [7.11, 10.24, 25.79], [0.01, 6.08, 49.25], [2.34, 6.08, 47.4], [5.93, 4.02, 47.44], [4.7, 6.08, 46.01], [1.19, 4.02, 45.94], [7.08, 6.08, 44.52], [3.56, 4.02, 44.52], [5.91, 4.02, 42.41], [2.35, 6.08, 42.41], [1.16, 4.02, 40.28], [4.72, 6.08, 40.28], [3.54, 4.02, 38.86], [7.1, 6.08, 38.86], [5.91, 4.02, 37.45], [2.35, 6.08, 37.45], [4.72, 6.08, 35.32], [1.16, 4.02, 35.32], [7.12, 6.07, 33.3], [3.52, 4.02, 33.28], [2.38, 6.07, 31.74], [5.89, 4.02, 31.8], [4.75, 6.08, 30.4], [1.14, 4.02, 30.35], [7.11, 6.1, 28.41], [0.01, 10.19, 49.25], [2.34, 10.19, 47.4], [5.93, 8.14, 47.44], [4.7, 10.19, 46.01], [1.19, 8.13, 45.94], [7.08, 10.19, 44.52], [3.56, 8.14, 44.52], [5.91, 8.14, 42.41], [2.35, 10.19, 42.41], [1.16, 8.14, 40.28], [4.72, 10.19, 40.28], [3.54, 8.14, 38.86], [7.1, 10.19, 38.86], [5.91, 8.14, 37.45], [2.35, 10.19, 37.45], [4.72, 10.19, 35.32], [1.16, 8.14, 35.32], [7.12, 10.2, 33.3], [3.51, 8.13, 33.29], [2.37, 10.2, 31.75], [5.89, 8.13, 31.82], [4.74, 10.19, 30.43], [1.14, 8.14, 30.38], [7.05, 10.2, 28.47], [0.01, 1.96, 49.25], [2.34, 1.97, 47.4], [5.93, 12.25, 47.44], [4.7, 1.96, 46.01], [1.19, 12.25, 45.94], [7.08, 1.97, 44.52], [3.56, 12.25, 44.52], [5.91, 12.25, 42.41], [2.35, 1.97, 42.41], [1.16, 12.25, 40.28], [4.72, 1.97, 40.28], [3.54, 12.25, 38.86], [7.1, 1.97, 38.86], [5.91, 12.25, 37.45], [2.35, 1.97, 37.45], [4.72, 1.97, 35.32], [1.16, 12.25, 35.32], [7.12, 1.97, 33.29], [3.52, 12.26, 33.29], [2.38, 1.96, 31.73], [5.89, 12.26, 31.81], [4.75, 1.97, 30.39], [1.14, 12.26, 30.36], [7.11, 1.98, 28.32]], "relaxed_positions_A": [[0.0, 2.06, 6.75], [7.12, 12.33, 7.54], [1.78, 1.03, 8.28], [0.0, 12.34, 9.68], [1.78, 1.03, 10.42], [7.12, 2.06, 11.15], [1.78, 1.03, 12.62], [0.0, 2.06, 13.34], [0.0, 0.0, 14.07], [0.0, 2.06, 15.52], [0.0, 0.0, 16.25], [1.78, 1.03, 16.98], [0.0, 0.0, 18.43], [1.78, 1.03, 19.16], [0.0, 2.06, 19.89], [1.77, 1.05, 21.37], [0.0, 2.06, 22.07], [0.01, 12.3, 22.83], [7.12, 2.06, 24.18], [7.12, 0.04, 24.95], [1.71, 1.08, 25.79], [3.56, 2.06, 6.75], [3.56, 12.33, 7.54], [5.34, 1.03, 8.28], [3.56, 12.34, 9.68], [5.34, 1.03, 10.42], [3.56, 2.06, 11.15], [5.34, 1.03, 12.62], [3.56, 2.06, 13.34], [3.56, 0.0, 14.07], [3.56, 2.06, 15.52], [3.56, 0.0, 16.25], [5.34, 1.03, 16.98], [3.56, 0.0, 18.43], [5.34, 1.03, 19.16], [3.56, 2.06, 19.89], [5.36, 1.04, 21.38], [3.56, 2.06, 22.1], [3.55, 12.32, 22.81], [3.58, 1.99, 24.26], [3.56, 12.33, 24.97], [5.42, 1.07, 25.81], [1.78, 5.14, 6.75], [1.78, 3.08, 7.54], [3.56, 4.11, 8.28], [1.78, 3.08, 9.68], [3.56, 4.11, 10.42], [1.78, 5.14, 11.15], [3.56, 4.11, 12.62], [1.78, 5.14, 13.34], [1.78, 3.09, 14.07], [1.78, 5.14, 15.52], [1.78, 3.09, 16.25], [3.56, 4.11, 16.98], [1.78, 3.09, 18.43], [3.56, 4.11, 19.16], [1.78, 5.14, 19.89], [3.56, 4.11, 21.33], [1.79, 5.13, 22.09], [1.82, 3.1, 22.86], [1.74, 5.17, 24.24], [1.78, 3.08, 24.99], [3.56, 4.11, 25.69], [0.0, 8.23, 6.75], [7.12, 6.16, 7.54], [1.78, 7.2, 8.28], [0.0, 6.17, 9.68], [1.78, 7.2, 10.42], [7.12, 8.23, 11.15], [1.78, 7.2, 12.62], [0.0, 8.23, 13.34], [0.0, 6.17, 14.07], [0.0, 8.23, 15.52], [0.0, 6.17, 16.25], [1.78, 7.2, 16.98], [0.0, 6.17, 18.43], [1.78, 7.2, 19.16], [0.0, 8.23, 19.89], [1.8, 7.22, 21.38], [7.12, 8.24, 22.08], [7.12, 6.17, 22.77], [0.01, 8.19, 24.22], [0.0, 6.2, 24.9], [1.78, 7.22, 25.78], [5.35, 5.14, 6.75], [5.34, 3.08, 7.54], [0.0, 4.11, 8.28], [5.34, 3.08, 9.68], [7.12, 4.11, 10.42], [5.34, 5.14, 11.15], [7.12, 4.11, 12.62], [5.34, 5.14, 13.34], [5.34, 3.09, 14.07], [5.34, 5.14, 15.52], [5.34, 3.09, 16.25], [7.12, 4.11, 16.98], [5.34, 3.09, 18.43], [0.0, 4.11, 19.16], [5.34, 5.14, 19.89], [0.01, 4.08, 21.37], [5.33, 5.13, 22.1], [5.3, 3.11, 22.85], [5.39, 5.16, 24.26], [5.35, 3.08, 24.98], [0.01, 4.05, 25.81], [3.56, 8.23, 6.75], [3.56, 6.16, 7.54], [5.34, 7.2, 8.28], [3.56, 6.17, 9.68], [5.34, 7.2, 10.42], [3.56, 8.23, 11.15], [5.34, 7.2, 12.62], [3.56, 8.23, 13.34], [3.56, 6.17, 14.07], [3.56, 8.23, 15.52], [3.56, 6.17, 16.25], [5.34, 7.2, 16.98], [3.56, 6.17, 18.43], [5.34, 7.2, 19.16], [3.56, 8.23, 19.89], [5.33, 7.22, 21.37], [3.56, 8.23, 22.08], [3.57, 6.12, 22.85], [3.55, 8.2, 24.21], [3.56, 6.17, 24.99], [5.35, 7.23, 25.77], [1.78, 11.31, 6.75], [1.78, 9.25, 7.54], [3.56, 10.28, 8.28], [1.78, 9.25, 9.68], [3.56, 10.28, 10.42], [1.78, 11.31, 11.15], [3.56, 10.28, 12.62], [1.78, 11.31, 13.34], [1.78, 9.26, 14.07], [1.78, 11.31, 15.52], [1.78, 9.26, 16.25], [3.56, 10.28, 16.98], [1.78, 9.26, 18.43], [3.56, 10.28, 19.16], [1.78, 11.31, 19.89], [3.57, 10.26, 21.36], [1.78, 11.31, 22.1], [1.77, 9.29, 22.85], [1.8, 11.35, 24.27], [1.8, 9.24, 24.98], [3.57, 10.24, 25.73], [5.35, 11.31, 6.75], [5.34, 9.25, 7.54], [0.0, 10.28, 8.28], [5.34, 9.25, 9.68], [7.12, 10.28, 10.42], [5.34, 11.31, 11.15], [7.12, 10.28, 12.62], [5.34, 11.31, 13.34], [5.34, 9.26, 14.07], [5.34, 11.31, 15.52], [5.34, 9.26, 16.25], [7.12, 10.28, 16.98], [5.34, 9.26, 18.43], [0.0, 10.28, 19.16], [5.34, 11.31, 19.89], [7.12, 10.27, 21.34], [5.34, 11.31, 22.09], [5.35, 9.28, 22.86], [5.32, 11.36, 24.26], [5.33, 9.24, 24.98], [7.12, 10.26, 25.75], [0.0, 6.08, 49.21], [2.33, 6.08, 47.35], [5.93, 4.02, 47.4], [4.7, 6.08, 45.96], [1.18, 4.02, 45.9], [7.07, 6.08, 44.48], [3.55, 4.03, 44.47], [5.91, 4.03, 42.36], [2.35, 6.08, 42.36], [1.16, 4.03, 40.23], [4.72, 6.08, 40.23], [3.53, 4.03, 38.82], [7.1, 6.08, 38.82], [5.91, 4.03, 37.41], [2.35, 6.08, 37.41], [4.72, 6.08, 35.27], [1.16, 4.03, 35.27], [7.11, 6.08, 33.15], [3.52, 4.02, 33.15], [2.38, 6.08, 31.7], [5.89, 4.02, 31.75], [4.73, 6.08, 30.33], [1.15, 4.02, 30.3], [7.08, 6.08, 28.51], [0.0, 10.19, 49.21], [2.33, 10.2, 47.35], [5.93, 8.14, 47.4], [4.7, 10.19, 45.96], [1.18, 8.14, 45.9], [7.07, 10.2, 44.48], [3.55, 8.14, 44.47], [5.91, 8.14, 42.36], [2.35, 10.2, 42.36], [1.16, 8.14, 40.23], [4.72, 10.2, 40.23], [3.53, 8.14, 38.82], [7.1, 10.2, 38.82], [5.91, 8.14, 37.41], [2.35, 10.2, 37.41], [4.72, 10.2, 35.27], [1.16, 8.14, 35.27], [7.11, 10.2, 33.15], [3.52, 8.14, 33.15], [2.38, 10.2, 31.71], [5.88, 8.14, 31.76], [4.72, 10.19, 30.34], [1.15, 8.13, 30.31], [7.08, 10.19, 28.56], [0.0, 1.97, 49.21], [2.33, 1.97, 47.35], [5.93, 12.25, 47.4], [4.7, 1.96, 45.96], [1.18, 12.25, 45.9], [7.07, 1.97, 44.48], [3.55, 12.25, 44.47], [5.91, 12.25, 42.36], [2.35, 1.97, 42.36], [1.16, 12.25, 40.23], [4.72, 1.97, 40.23], [3.53, 12.25, 38.82], [7.1, 1.97, 38.82], [5.91, 12.25, 37.41], [2.35, 1.97, 37.41], [4.72, 1.97, 35.27], [1.16, 12.25, 35.27], [7.11, 1.97, 33.15], [3.52, 12.26, 33.15], [2.38, 1.97, 31.7], [5.88, 12.26, 31.75], [4.74, 1.97, 30.32], [1.15, 12.26, 30.3], [7.08, 1.97, 28.46]], "largest_force_eV_per_A": 0.042}, "notes_on_the_results": {"warnings": ["In the slab of KErS₂, the elements' potentials have shifted from the bulk's by amounts that differ by 0.40 eV, and their mean places its edges.", "KErS₂'s bare levels, and so the dipole, are those of its partly filled plane, and may be far from a real surface's. So may the line-up, where the crystals hardly bond.", "In r²SCAN's narrower gaps the two crystals' bands overlap, so charge that passes between them may make the offsets too small."]}, "run_times": ["structure search with the learned potential PET-MAD and D3 (240 atoms): 524 s on 16 vCPUs (AMD EPYC).", "r²SCAN+rVV10 potentials and edges of a bulk crystal in our DFT code, 2 runs (3 to 4 atoms): 4 to 7 s each on 16 vCPUs (AMD EPYC, Intel Xeon).", "HSE06 band edges of a bulk crystal in our DFT code (3 atoms): 8 s on 16 vCPUs (Intel Xeon).", "HSE06 band edges of a bulk crystal in our DFT code (4 atoms): 20 s on 16 vCPUs (AMD EPYC).", "r²SCAN+rVV10 relaxation of a slab in our DFT code, 3 runs (72 to 240 atoms): 127 to 1,591 s each on 16 vCPUs (Intel Xeon).", "r²SCAN+rVV10 single point of a slab in our DFT code, 3 runs (72 to 240 atoms): 49 to 716 s each on 16 vCPUs (Intel Xeon)."]}